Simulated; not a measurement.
{"formula": "FrGdO2", "space_group": "P6_3/mmc", "property": "band gap", "method": {"name": "HSE06, without phonons or spin–orbit coupling, but for the values that name the coupling", "program": "dft", "known_error": "In our tests on 150 semiconductors to which it gave 1 to 4 eV, HSE06 missed the measured gap by 0.3 eV on average, and was up to about 1 eV too narrow in ionic ones."}, "notes": ["Whether the gap is direct is judged in the zone of the magnetic cell, which is twice as large as the crystal's primitive cell and folds its bands.", "That is with the moments along c, and is only an estimate, since a magnet's band edges may be other states in the two methods.", "The remaining notes are on the crystal's structure and ground state.", "Nearly all the compounds of Fr from which the hull is built are copies of like elements' compounds, so a missing competing phase is likelier than usual.", "r²SCAN can choose the wrong magnetic order, or give one to a crystal that really has none."], "values": {"band_gap_eV": 3.97, "gap_type": "direct", "least_direct_gap_eV": 3.97, "band_gap_with_spin_orbit_eV": 3.93}, "structure": {"cell": {"a": 3.627, "c": 13.942}, "sites": [["Fr", "2c", "1/3", "2/3", 0.25], ["Gd", "2a", 0, 0, 0], ["O", "4f", "1/3", "2/3", 0.5808]], "relaxed_in": "r²SCAN", "starting_structure": "a guess, made by putting other elements into another crystal's structure, with its cell estimated from like compounds, by learned potentials and a fit to DFT's volumes"}, "ground_state": {"method": "r²SCAN", "program": "dft", "energy_above_hull_meV_per_atom": 6, "band_gap_eV": 3.12, "band_gap_with_spin_orbit_eV": 3.08, "magnetic_order": "antiferromagnetic"}, "notes_on_the_results": {"notes": ["The gap with spin–orbit coupling is HSE06's, less the 0.04 eV that the coupling takes from the gap in r²SCAN on this structure."]}, "run_times": {"this_property": ["HSE06 single point with band energies (16 atoms, 20 k-points, bands at 9 k-points, spin-polarised): 52 s on 32 vCPUs (Intel Xeon)."]}}